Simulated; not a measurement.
{"reaction": "Rh(MeCp)(chd) + PH3 → Rh(PH2)(chd) + MeCpH", "what": "Protolysis in the gas: the PH2 of PH3 takes the place of MeCp on Rh, and that leaves with its H.", "abbreviations": {"MeCpH": "1-methylcyclopentadiene, C6H8", "MeCp": "methylcyclopentadienyl, C6H7", "chd": "1,3-cyclohexadiene, C6H8"}, "about": "One reaction of two uncharged molecules in the gas. The first is a precursor for atomic layer or chemical vapour deposition, a fragment of one or the product of its earlier exchanges, and the other a co-reactant, etchant, by-product or radical that it may meet. Such reactions run where doses overlap, and are only analogues of those on a surface. The reaction was listed by rule, so the same pair may react faster in another way, and its molecules may never have been made. Each is taken as a monomer, though some, such as BH3 and many of Al's, dimerise. Formulas show which atoms are joined, and no multiple bonds.", "method": {"program": "PySCF 2.15.1, in Gaussian basis sets with density fitting. Elements beyond Kr have scalar-relativistic core potentials, and lighter ones no relativity.", "search": "The learned potential OrbMol-v2 searched each molecule's shapes, conformers and spins. It sought the path from random guesses with the bonds half made, and by drawing the free molecules together, and followed each saddle down on both sides. Isomers of one complex are taken to interconvert freely.", "structures": "The lowest few forms of each molecule and the lowest path's saddles were relaxed in ωB97X-D3(BJ), in def2-TZVP with def2-SVP on C and H. So were that path's intermediates, and the reactants' complex and the deepest one where the potential binds them by over 34 kJ/mol, in one whole spin. That functional also gave the harmonic vibrations (by finite differences), the dipoles, the Mayer bond orders and the Hirshfeld charges, whose free atoms are spherical, spin-restricted Hartree–Fock ones.", "energies": "Single points on those structures in def2-TZVPD, with no counterpoise correction. ωB97M-V is the main method, and each molecule has the spin that is lowest in it. Open shells are unrestricted, and so is a singlet saddle, pair's complex or molecule with a partly filled d shell, where ωB97X-D3(BJ) finds that lower. Those states were tested for stability only in that functional, from which the others start. The d⁰ molecules of Cr, Ru and Os were tested too, unless a doubt says otherwise, but are taken as open shells only where all four functionals prefer that by 8 kJ/mol or more, since exact exchange favours it. Other singlet molecules are restricted and untested. r²SCAN has no exact exchange, and usually puts barriers too low. Spin–orbit coupling is left out, but for the levels of free O, OH and halogen atoms, which are from separate first-order PBE0 runs in our DFT code.", "thermal_terms": "Ideal gases at 1 bar, of rigid rotors with unscaled harmonic vibrations, each in one conformer. The entropy of modes under about 100 cm⁻¹ is damped by Grimme's formula. All the methods share these terms.", "rates": "Transition-state theory from the free reactants over each saddle, with Eckart's tunnelling. That is in series with their meeting, as hard spheres 5 Å across, and with the products' parting, by detailed balance with such a meeting (or for a single product, with its falling apart at kT/h). They're forward rates, in the limit of high pressure, with any complex in a steady state. An error of 10 kJ/mol changes one eightfold at 300 °C. The shared entropies' error can be tenfold too, and isn't in the spread."}, "known_errors": ["Against measurements on small molecules, ωB97M-V missed three of our five marks. Its reaction enthalpies are off by 7 kJ/mol on average (8%) in 27 cases with no transition metal, which passed, and by 20 (24%) in 14 with one, which missed. Its 16 rates of abstraction are off threefold on average, which passed. Its 12 other rates are off twentyfold, and their changes between like cases by 106%, which missed. The worst are its only two of transition metals: Ti(NMe2)4 with NH3 is ten million times too slow, for no known reason, and Fe(CO)4 with H2, which changes spin, 20,000 times too fast. Its 20 activation energies are off by 7 kJ/mol (42%), which missed. In that order CCSD(T), which lacks that Ti case, is off by 6%, 16%, elevenfold, eightfold and 21%. Four more cases have no calculated rate. Nearly all the rates are of silanes and germanes, and none is of Mo, W, Ru, Rh or Ir, nor of an exchange between centres, a silylation, an addition to an oxo or a transfer of O.", "In 47 random cases with a rate, most of them small, a separate search from other random starts gave one over ten times higher in 1 (2%), by 300,000 times, and over ten times lower in 2.", "DFT refines only the potential's lowest saddle for a stage, unless that fails. "], "molecules": {"Rh(MeCp)(chd)": {"spin": "singlet", "reacting_bonds": ["Rh–C 2.20 Å, order 0.40; summed over that group's 5 donor atoms, 1.85"], "charges_e": ["Rh +0.33"], "dipole_D": 0.48, "symmetry_number": 1}, "PH3": {"spin": "singlet", "reacting_bonds": ["H–P 1.42 Å, order 0.98"], "dipole_D": 0.72, "symmetry_number": 3}, "Rh(PH2)(chd)": {"spin": "singlet", "reacting_bonds": ["Rh–P 2.25 Å, order 1.09"], "charges_e": ["Rh +0.24"], "dipole_D": 3.56, "symmetry_number": 1}, "MeCpH": {"spin": "singlet", "reacting_bonds": ["H–C 1.11 Å, order 0.92"], "dipole_D": 0.74, "symmetry_number": 1}}, "reaction_enthalpy_at_298_K_kJ_mol": {"ωB97M-V": 177.6, "PW6B95-D3(BJ)": 170.3, "PBE0-D3(BJ)": 163.6, "r²SCAN-D4": 161.8, "range": "15.8 kJ/mol, 9% of their mean size", "signs": "agree"}, "of_which_zero_point_kJ_mol": 4.1, "reaction_entropy_at_298_K_J_mol_K": 50.4, "ωB97M-V_reaction_free_energy_at_1_bar_kJ_mol": {"100 °C": 158.6, "200 °C": 153.2, "300 °C": 147.7, "400 °C": 142.2}, "paths": [{"whole_spin": "singlet", "tries": 168, "path": "The lowest found. A lower one may exist.", "stages": [{"saddle_between": "the reactants' complex and the products' complex, by descents on the potential, whose saddle is like this one", "imaginary_mode_cm-1": "1231i", "enthalpy_over_the_free_reactants_at_298_K_kJ_mol": {"ωB97M-V": 131.8, "PW6B95-D3(BJ)": 122.3, "PBE0-D3(BJ)": 96.6, "r²SCAN-D4": 88.0, "range": "43.8 kJ/mol, 40% of their mean size", "signs": "agree"}, "of_which_zero_point_kJ_mol": -3.2, "entropy_at_298_K_J_mol_K": -151.4, "parting": ["Rh–C 2.27 Å, order 0.40; summed over that group's 5 donor atoms, 0.72", "H–P 1.72 Å, order 0.46"], "forming": ["Rh–P 2.26 Å, order 0.84", "H–C 1.38 Å, order 0.46"], "charge_on_the_first_reactants_atoms_e": 0.03, "structure_Å": "Rh 0.00 0.00 0.00; C -0.46 -2.19 2.99; H -0.19 -2.60 3.98; H -1.53 -1.97 3.02; H -0.29 -2.98 2.24; C 0.35 -0.97 2.68; C 0.29 0.28 3.42; H -0.09 0.34 4.44; C 1.32 1.14 2.87; H 1.54 2.15 3.21; C 1.90 0.51 1.79; H 2.70 0.91 1.16; C 1.31 -0.82 1.66; H 1.75 -1.66 1.11; C 0.94 0.30 -1.92; H 1.66 1.12 -2.01; C -0.47 0.59 -1.92; H -0.85 1.60 -2.12; C -1.30 -0.51 -1.54; H -2.37 -0.30 -1.42; C -0.96 -1.92 -2.01; H -1.25 -2.01 -3.07; H -1.58 -2.64 -1.45; C 0.53 -2.23 -1.81; H 0.67 -2.93 -0.97; H 0.94 -2.74 -2.70; C 1.34 -0.98 -1.53; H 2.40 -1.13 -1.32; P -1.64 0.91 1.27; H -2.37 1.96 0.67; H -0.77 0.85 2.75; H -2.74 0.03 1.44"}], "lowest_complexes_found": [{"what": "the products' complex", "enthalpy_over_the_free_reactants_at_298_K_kJ_mol": {"ωB97M-V": 43.6, "PW6B95-D3(BJ)": 41.8, "PBE0-D3(BJ)": 28.2, "r²SCAN-D4": 25.8, "range": "17.8 kJ/mol, 51% of their mean size", "signs": "agree"}, "entropy_at_298_K_J_mol_K": -174.6, "parting": ["Rh–C 2.15 Å, order 0.47; summed over that group's 5 donor atoms, 2.03", "H–P 2.49 Å, order 0.00"], "forming": ["Rh–P 2.40 Å, order 0.81", "H–C 1.10 Å, order 0.94"], "charge_on_the_first_reactants_atoms_e": 0.2}]}], "rates": {"°C": [100, 200, 300, 400], "log10_rate_constant_cm3_per_molecule_and_s": {"ωB97M-V": [-32.9, -28.8, -26.1, -24.2], "PW6B95-D3(BJ)": [-31.6, -27.7, -25.2, -23.4], "PBE0-D3(BJ)": [-29.8, -25.2, -22.9, -21.5], "r²SCAN-D4": [-29.5, -24.7, -22.2, -20.8], "range": [3.4, 4.1, 3.9, 3.4]}, "ωB97M-V_log10_chance_per_collision": [-23.5, -19.4, -16.8, -14.9], "ωB97M-V_limited_at_300_°C_by": "a saddle", "ωB97M-V_tunnelling_factor_at_the_highest_saddle": [1.0, 1.0, 1.0, 1.0]}, "run_times": ["search over shapes, conformers and spins, with the learned potential OrbMol-v2 (28 atoms): 198 s on 16 vCPUs (AMD EPYC).", "ωB97X-D3(BJ) relaxations and vibrations, and single points in four functionals, in PySCF (28 atoms): 5,480 s on 8 vCPUs (AMD EPYC).", "search over shapes, conformers and spins, with the learned potential OrbMol-v2, 3 runs (4 to 18 atoms): 14 to 122 s each on 4 vCPUs (AMD EPYC, Intel Xeon).", "ωB97X-D3(BJ) relaxations and vibrations, and single points in four functionals, in PySCF, 2 runs (4 to 14 atoms): 21 to 354 s each on 4 vCPUs (AMD EPYC).", "ωB97X-D3(BJ) relaxations and vibrations, and single points in four functionals, in PySCF (18 atoms): 2,735 s on 16 vCPUs (AMD EPYC).", "search for a reaction's path, with the learned potential OrbMol-v2, 2 runs (32 atoms): 2,228 to 2,347 s each on 16 vCPUs (AMD EPYC).", "ωB97X-D3(BJ) saddle search and vibrations, and single points in four functionals, in PySCF (32 atoms): 4,157 s on 16 vCPUs (AMD EPYC).", "ωB97X-D3(BJ) relaxation of a complex, its vibrations, and single points in four functionals, in PySCF (32 atoms): 4,464 s on 16 vCPUs (AMD EPYC)."]}